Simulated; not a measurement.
{"formula": "BaSr4Co2N4", "space_group": "P4/ncc", "property": "magnetic ground state among collinear orders", "method": {"name": "r²SCAN", "program": "dft", "known_error": "On insulators without a U in our tests, it told rightly whether a magnet has a net moment or is an antiferromagnet in 124 of 135, missed measured ordered moments by 0.4 μB on average, and gave an order to 9 of 22 that really have none. Its competing phases and elements may have used any of our builds. Put on one zero, their energies agreed within 0.13 meV per atom in nine of ten, but about one magnetic run in fifty ended in another state."}, "notes": ["The moments are spins alone, and a site's is that within a sphere whose radius is about 0.4 of its atom's shortest bond."], "caution": "Some of these results are doubtful; see the notes after them.", "values": {"magnetic_order": "antiferromagnetic", "kind_of_order_is_decided_in_this_method": true, "net_moment_μB_per_formula_unit": 0.0, "site_moments_μB": {"Co": [1.59, -1.59], "N": [0.14, -0.14]}, "list_of_orders": [{"order": "the ground state's order (spins opposed in none of the Co–Co pairs at 3.94 Å, all at 4.69 Å, all at 6.61 Å and none at 6.63 Å)", "energy_meV_per_magnetic_atom": -5.1}, {"order": "spins opposed in none of the Co–Co pairs at 3.94 Å, all at 4.69 Å, half at 6.61 Å and none at 6.63 Å", "energy_meV_per_magnetic_atom": -4.9}, {"order": "spins opposed in none of the Co–Co pairs at 3.94 Å, all at 4.69 Å, none at 6.61 Å and none at 6.63 Å", "energy_meV_per_magnetic_atom": -4.8}, {"order": "spins opposed in 1/4 of the Co–Co pairs at 3.94 Å, 3/4 at 4.69 Å, 3/4 at 6.61 Å and 1/4 at 6.63 Å", "energy_meV_per_magnetic_atom": -3.6}, {"order": "spins opposed in all of the Co–Co pairs at 3.94 Å, half at 4.69 Å, all at 6.61 Å and none at 6.63 Å", "energy_meV_per_magnetic_atom": -2.6}, {"order": "parallel spins", "energy_meV_per_magnetic_atom": 0}]}, "structure": {"origin_choice": 2, "cell": {"a": 8.799, "c": 12.404}, "sites": [["Ba", "4c", 0.25, 0.25, 0.1573], ["Sr", "16g", 0.0802, 0.6314, 0.0984], ["Co", "8f", 0.0919, 0.9081, 0.25], ["N", "16g", 0.0576, 0.6354, 0.8887]], "relaxed_in": "r²SCAN", "starting_structure": "a guess, made by putting other elements into another crystal's structure, and relaxing or resizing it with learned potentials"}, "ground_state": {"method": "r²SCAN", "program": "dft", "energy_above_hull_meV_per_atom": 0}, "notes_on_the_results": {"notes": ["By their coarse meshes of k-points, the list's energies can be several meV off.", "Spins are parallel out to 3.94 Å, and opposed in all of the Co–Co pairs at 4.69 Å and in all at 6.61 Å. The spins form (100) layers 1.6 to 2.8 Å apart, two up and two down.", "This is the lowest state found from 34 collinear starts. The list's distances and energies, per Co, are from rougher runs with fewer k-points, on the structure relaxed from parallel spins. With the full k-points, and relaxed only where that promised a gain, this state lies 5.1 meV per Co below parallel spins. Relaxing this order promised next to no gain, so its structure is the one to which the parallel start relaxed. The list leaves out further states, from −3.4 up.", "Without a U, the gap in r²SCAN of a compound with moments on an open d shell can be several times too narrow."]}}